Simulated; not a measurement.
{"reaction": "NbCp(CO)3 + H2O → NbHCp(OH)(CO)3", "what": "Oxidative addition in the gas: the metal inserts into the O–H bond of H2O.", "abbreviations": {"Cp": "cyclopentadienyl, C5H5"}, "about": "One reaction of two uncharged molecules in the gas. The first is a precursor for atomic layer or chemical vapour deposition, a fragment of one or the product of its earlier exchanges, and the other a co-reactant, etchant, by-product or radical that it may meet. Such reactions run where doses overlap, and are only analogues of those on a surface. The reaction was listed by rule, so the same pair may react faster in another way, and its molecules may never have been made. Each is taken as a monomer, though some, such as BH3 and many of Al's, dimerise. Formulas show which atoms are joined, and no multiple bonds.", "method": {"program": "PySCF 2.15.1, in Gaussian basis sets with density fitting. Elements beyond Kr have scalar-relativistic core potentials, and lighter ones no relativity.", "search": "The learned potential OrbMol-v2 searched each molecule's shapes, conformers and spins. It sought the path from random guesses with the bonds half made, and by drawing the free molecules together, and followed each saddle down on both sides. Isomers of one complex are taken to interconvert freely.", "structures": "The lowest few forms of each molecule and the lowest path's saddles were relaxed in ωB97X-D3(BJ), in def2-TZVP with def2-SVP on C and H. So were that path's intermediates, and the reactants' complex and the deepest one where the potential binds them by over 34 kJ/mol, in one whole spin. That functional also gave the harmonic vibrations (by finite differences), the dipoles, the Mayer bond orders and the Hirshfeld charges, whose free atoms are spherical, spin-restricted Hartree–Fock ones.", "energies": "Single points on those structures in def2-TZVPD, with no counterpoise correction. ωB97M-V is the main method, and each molecule has the spin that is lowest in it. Open shells are unrestricted, and so is a singlet saddle, pair's complex or molecule with a partly filled d shell, where ωB97X-D3(BJ) finds that lower. Those states were tested for stability only in that functional, from which the others start. The d⁰ molecules of Cr, Ru and Os were tested too, unless a doubt says otherwise, but are taken as open shells only where all four functionals prefer that by 8 kJ/mol or more, since exact exchange favours it. Other singlet molecules are restricted and untested. r²SCAN has no exact exchange, and usually puts barriers too low. Spin–orbit coupling is left out, but for the levels of free O, OH and halogen atoms, which are from separate first-order PBE0 runs in our DFT code.", "thermal_terms": "Ideal gases at 1 bar, of rigid rotors with unscaled harmonic vibrations, each in one conformer. The entropy of modes under about 100 cm⁻¹ is damped by Grimme's formula. All the methods share these terms.", "rates": "Transition-state theory from the free reactants over each saddle, with Eckart's tunnelling. That is in series with their meeting, as hard spheres 5 Å across, and with the products' parting, by detailed balance with such a meeting (or for a single product, with its falling apart at kT/h). They're forward rates, in the limit of high pressure, with any complex in a steady state. An error of 10 kJ/mol changes one eightfold at 300 °C. The shared entropies' error can be tenfold too, and isn't in the spread."}, "known_errors": ["Against measurements on small molecules, ωB97M-V missed three of our five marks. Its reaction enthalpies are off by 7 kJ/mol on average (8%) in 27 cases with no transition metal, which passed, and by 20 (24%) in 14 with one, which missed. Its 16 rates of abstraction are off threefold on average, which passed. Its 12 other rates are off twentyfold, and their changes between like cases by 106%, which missed. The worst are its only two of transition metals: Ti(NMe2)4 with NH3 is ten million times too slow, for no known reason, and Fe(CO)4 with H2, which changes spin, 20,000 times too fast. Its 20 activation energies are off by 7 kJ/mol (42%), which missed. In that order CCSD(T), which lacks that Ti case, is off by 6%, 16%, elevenfold, eightfold and 21%. Four more cases have no calculated rate. Nearly all the rates are of silanes and germanes, and none is of Mo, W, Ru, Rh or Ir, nor of an exchange between centres, a silylation, an addition to an oxo or a transfer of O.", "In 47 random cases with a rate, most of them small, a separate search from other random starts gave one over ten times higher in 1 (2%), by 300,000 times, and over ten times lower in 2.", "DFT refines only the potential's lowest saddle for a stage, unless that fails. "], "molecules": {"NbCp(CO)3": {"spin": "singlet", "other_spins_over_it_kJ_mol": {"triplet": {"ωB97M-V": 7.8, "PW6B95-D3(BJ)": 19.2, "PBE0-D3(BJ)": 12.1, "r²SCAN-D4": 11.9}}, "charges_e": ["Nb +0.40"], "dipole_D": 3.95, "symmetry_number": 1}, "H2O": {"spin": "singlet", "reacting_bonds": ["O–H 0.96 Å, order 1.00"], "dipole_D": 2.05, "symmetry_number": 2}, "NbHCp(OH)(CO)3": {"search": "This form is from a further search, which made its ligands change places. It's 9 kJ/mol under the first search's in ωB97M-V, from which the path was sought.", "spin": "singlet", "reacting_bonds": ["Nb–O 2.03 Å, order 0.91", "Nb–H 1.80 Å, order 0.91"], "charges_e": ["Nb +0.41"], "dipole_D": 3.56, "symmetry_number": 1}}, "the_parted_bond_in_the_product": "O–H 2.48 Å, order 0.00", "reaction_enthalpy_at_298_K_kJ_mol": {"ωB97M-V": -89.0, "PW6B95-D3(BJ)": -65.7, "PBE0-D3(BJ)": -52.3, "r²SCAN-D4": -61.1, "range": "36.7 kJ/mol, 55% of their mean size", "signs": "agree"}, "of_which_zero_point_kJ_mol": -0.5, "reaction_entropy_at_298_K_J_mol_K": -151.6, "ωB97M-V_reaction_free_energy_at_1_bar_kJ_mol": {"100 °C": -32.4, "200 °C": -17.5, "300 °C": -2.8, "400 °C": 11.6}, "paths": [{"whole_spin": "singlet", "tries": 264, "path": "The lowest found. A lower one may exist.", "stages": [{"saddle_between": "the reactants' complex and the product, by descents in DFT", "imaginary_mode_cm-1": "1356i", "enthalpy_over_the_free_reactants_at_298_K_kJ_mol": {"ωB97M-V": 26.5, "PW6B95-D3(BJ)": 28.4, "PBE0-D3(BJ)": 26.3, "r²SCAN-D4": 11.1, "range": "17.3 kJ/mol, 75% of their mean size", "signs": "agree"}, "of_which_zero_point_kJ_mol": -4.3, "entropy_at_298_K_J_mol_K": -149.6, "parting": ["O–H 1.46 Å, order 0.27"], "forming": ["Nb–O 2.21 Å, order 0.64", "Nb–H 1.83 Å, order 0.53"], "charge_on_the_first_reactants_atoms_e": 0.19, "structure_Å": "Nb 0.00 0.00 0.00; C 1.35 -1.89 0.32; H 1.99 -2.00 1.20; C 0.01 -2.34 0.18; H -0.57 -2.87 0.94; C -0.42 -2.07 -1.16; H -1.39 -2.30 -1.59; C 0.66 -1.45 -1.84; H 0.63 -1.07 -2.86; C 1.76 -1.33 -0.94; H 2.74 -0.92 -1.18; C -2.09 0.30 0.16; O -3.22 0.43 0.28; C 1.43 1.41 0.61; O 2.23 2.14 0.97; C -0.24 -0.03 2.07; O -0.36 -0.06 3.21; O -0.44 1.57 -1.49; H -0.57 1.74 -0.05; H 0.31 2.13 -1.70"}], "lowest_complexes_found": [{"what": "the reactants' complex", "enthalpy_over_the_free_reactants_at_298_K_kJ_mol": {"ωB97M-V": -74.8, "PW6B95-D3(BJ)": -76.0, "PBE0-D3(BJ)": -76.9, "r²SCAN-D4": -85.1, "range": "10.3 kJ/mol, 13% of their mean size", "signs": "agree"}, "entropy_at_298_K_J_mol_K": -140.8, "parting": ["O–H 0.97 Å, order 0.96"], "forming": ["Nb–O 2.37 Å, order 0.33", "Nb–H 2.91 Å, order 0.03"], "charge_on_the_first_reactants_atoms_e": -0.2}]}], "rates": {"°C": [100, 200, 300, 400], "log10_rate_constant_cm3_per_molecule_and_s": {"ωB97M-V": [-17.4, -16.6, -16.0, -15.6], "PW6B95-D3(BJ)": [-17.7, -16.8, -16.2, -15.7], "PBE0-D3(BJ)": [-17.4, -16.6, -16.0, -15.6], "r²SCAN-D4": [-15.3, -15.0, -14.7, -14.4], "range": [2.4, 1.8, 1.5, 1.3]}, "ωB97M-V_log10_chance_per_collision": [-8.1, -7.4, -6.9, -6.4], "ωB97M-V_limited_at_300_°C_by": "a saddle", "ωB97M-V_tunnelling_factor_at_the_highest_saddle": [3.4, 2.1, 1.7, 1.4]}, "doubts": ["A single product has to lose its energy in collisions, so at a reactor's low pressure the rate can be far lower, or the product may fall apart in another way."], "run_times": ["search over shapes, conformers and spins, with the learned potential OrbMol-v2, 3 runs (3 to 20 atoms): 13 to 339 s each on 4 vCPUs (AMD EPYC, Intel Xeon).", "ωB97X-D3(BJ) relaxations and vibrations, and single points in four functionals, in PySCF, 3 runs (17 to 20 atoms): 2,775 to 7,930 s each on 16 vCPUs (AMD EPYC).", "ωB97X-D3(BJ) relaxations and vibrations, and single points in four functionals, in PySCF (3 atoms): 18 s on 4 vCPUs (AMD EPYC).", "search for a reaction's path, with the learned potential OrbMol-v2, 3 runs (20 atoms): 596 to 1,327 s each on 16 vCPUs (AMD EPYC).", "ωB97X-D3(BJ) saddle search and vibrations, and single points in four functionals, in PySCF (20 atoms): 5,046 s on 16 vCPUs (AMD EPYC).", "ωB97X-D3(BJ) relaxation of a complex, its vibrations, and single points in four functionals, in PySCF (20 atoms): 2,169 s on 16 vCPUs (Intel Xeon).", "search for forms with the ligands in other places, with the learned potential OrbMol-v2 (20 atoms): 85 s on 4 vCPUs (AMD EPYC)."]}